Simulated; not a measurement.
{"material": "Pnma GdGaO₃(001) on P-4m2 Si₃Ge(112) [diamond structure (110)]", "family": "junctions of semiconductors and insulators", "design": {"substrate": "Si3Ge", "film": "GdGaO3", "fit": 1}, "method": "One abrupt interface between two stoichiometric slabs in vacuum, at 0 K, with the film strained to the substrate. Indices are on the axes of each space group's standard setting. Each crystal was relaxed beforehand in r²SCAN+rVV10 in VASP. The learned potential PET-MAD ranked its faces and endings, and with D3 chose the arrangement, and but for magnetic metals and some other magnets set the film's thinning and inner displacements and each slab's far face, which DFT holds as they are. r²SCAN+rVV10 in our DFT code (PAW, 480 eV, dipole correction) relaxed up to 6 Å on each side of the interface, and the same atoms of each slab alone, for up to three pairs of endings. The values are those of the pair with the highest work of separation less the cost of its two cuts, which is the potential's less what the bare slabs gain in DFT. Band edges are those of the unstrained bulk crystals in HSE06, plus any spin–orbit shift from r²SCAN in VASP, lined up by the atoms' potentials in each slab's middle, and followed to the interface along any field there.", "check_against_measurements": {"summary": "The valence offsets were compared with published measurements on 103 pairs, whatever face was measured, and the conduction offsets on 40, many of them derived from measured gaps. They were 0.91 and 0.93 eV off (root mean square). Half of the valence offsets were within 0.38 eV, but 19 missed by over 1 eV, and the worst by 3.9 eV. Sorted afterwards, those with a face that is said to be made neutral by a partly filled plane, or with a warning of a field, did no better than predicting no change, and those with a gap of over 6 eV were about 1.2 eV off. The work and the dipole are unchecked. About a fifth of the library was added after this comparison: most of its magnets, ordered alloys and semimetals, every crystal of over 24 atoms, and those with Pr, Nd or a noble gas.", "properties": {"valence offset": {"bar": "missed, with a mean error in a change of 0.92 eV, against a bar of 0.35 and 1.76 for predicting no change", "least_change_taken_as_resolved": "0.95 eV"}, "conduction offset": {"bar": "missed, with a mean error in a change of 0.70 eV, against a bar of 0.35 and 1.42 for predicting no change", "least_change_taken_as_resolved": "0.95 eV"}}}, "known_limit": "Where our DFT code holds a lanthanide's 4f shell in the core, it uses pslibrary's PAW files with an added f projector. That projector was set by agreement with VASP, so a repeat in VASP isn't wholly independent.", "warnings": ["The 4f electrons of Gd are held in the core, as for a trivalent atom, by pslibrary's PAW files with an added f projector that was set by agreement with VASP.", "Si₃Ge is a small ordered cell, which stands for a crystal whose mixed atoms are usually disordered. Its gap and band edges may differ from a random one's by a few tenths of an eV.", "Nothing tests how far the two crystals would react in time, or whether this interface could be grown. Other faces, endings or oxygen contents can give very different values."], "caution": "Some of these results are doubtful; see the notes after them.", "substrate": {"formula": "Si3Ge", "space_group": "P-4m2", "lattice_lengths_A": [3.868, 3.868, 5.496], "face": "(112)", "cells_in_the_ending": 1, "outer_planes_before_relaxing": "Si₃Ge, Si₃Ge at 2.0 Å", "on_the_relaxed_bare_face": "each element's outermost atom lies at a depth of 0.0 Å for Ge and 0.3 Å for Si", "hse06_gap_eV": 0.82, "r2scan_rvv10_gap_without_spin_orbit_coupling_eV": 0.47, "spin_orbit_coupling_included": true, "bare_ionisation_energy_eV": 5.23, "bare_electron_affinity_eV": 4.41}, "film": {"formula": "GdGaO3", "space_group": "Pnma", "lattice_lengths_A": [5.528, 7.578, 5.285], "face": "(001)", "cells_in_the_ending": 1, "outer_planes_before_relaxing": "O₂, O at 0.5 Å, Gd₂Ga₂ at 1.0 Å, O at 1.6 Å", "on_the_relaxed_bare_face": "each element's outermost atom lies at a depth of 0.0 Å for O, 0.8 Å for Gd and 0.9 Å for Ga", "note": "The lattice lengths are the unstrained crystal's, and the bare levels the strained film's.", "hse06_gap_eV": 5.82, "r2scan_rvv10_gap_without_spin_orbit_coupling_eV": 4.77, "spin_orbit_coupling_included": true, "bare_ionisation_energy_eV": 7.44, "bare_electron_affinity_eV": 1.62}, "fit": "1 cell of GdGaO₃(001) on 1 of Si₃Ge(112), with [100] along [1-10], in 42.4 Å² and 122 atoms; the film is strained by +2.3% and −1.1% in the plane and −0.4% along its normal", "values": {"valence_offset_eV": -3.97, "conduction_offset_eV": 1.03, "work_of_separation_J_per_m2": 2.18, "shortest_distance_across_A": 1.7, "interface_dipole_eV": -1.76, "alignment": "straddling (type I), with the lower conduction edge in Si₃Ge and the higher valence edge in Si₃Ge"}, "standard_errors": {}, "definitions": {"valence_offset_eV": "The film's valence edge less the substrate's.", "conduction_offset_eV": "The film's conduction edge less the substrate's.", "work_of_separation_J_per_m2": "The energy to part the interface into two relaxed slabs, with the film still strained.", "shortest_distance_across_A": "The shortest distance between an atom of the substrate and one of the film.", "interface_dipole_eV": "How far joining raises the film's levels against the substrate's, from where a common vacuum level puts them."}, "search": ["the learned potential PET-MAD, with D3's dispersion, relaxed 32 placings, and has a work of separation of 2.12 J/m² for this one", "Si₃Ge ends, before relaxing and in one cell of its face, in Si₃Ge, Si₃Ge at 2.0 Å", "GdGaO₃ ends, before relaxing and in one cell of its face, in O₂, O at 0.5 Å, Gd₂Ga₂ at 1.0 Å, O at 1.6 Å", "Si₃Ge's indices are on its ordered cell's axes, and its (112) is the (110) face of its parent diamond structure", "the far face of Si₃Ge, away from the interface, is capped with hydrogen, which the count of atoms includes", "the potential has no spin, and was given Y in place of Gd"], "other_endings": [], "bonding": "shortest distance across 1.70 Å (O–Si, the film's atom first); contacts within 1.17 times their covalent radii and 0.7 Å of both atoms' shortest: O–Si 7.1 per nm² at 1.70–1.75 Å, Gd–Ge 2.4 per nm² at 3.19 Å", "structure": {"cell_A": [[5.47, 0.0, 0.0], [0.0, 7.754, 0.0], [0.0, 0.0, 56.0]], "symbols": "Si Ge Si Si Si Ge Si Si Si Ge Si Si Si Ge Si Si Si Ge Si Si Si Ge Si Si Si Ge Si Si Si Ge Si Si Si Ge Si Si Si Ge Si Si Si Ge Si Si Si Ge Si Si H H H H O O O Gd Ga Ga Gd O O O O O O Gd Ga Ga Gd O O O O O O Gd Ga Ga Gd O O O O O O Gd Ga Ga Gd O O O O O O Gd Ga Ga Gd O O O O O O Gd Ga Ga Gd O O O O O O Gd Ga Ga Gd O O O", "substrate_atoms": 52, "positions_from_the_learned_potential_A": [[1.41, 3.8, 8.43], [2.72, 5.78, 8.45], [2.72, 1.87, 8.47], [1.35, 7.72, 8.47], [4.11, 1.85, 10.35], [0.01, 3.82, 10.36], [5.47, 7.69, 10.38], [4.1, 5.77, 10.39], [1.37, 7.66, 12.29], [2.73, 1.87, 12.3], [2.74, 5.75, 12.31], [1.37, 3.84, 12.33], [4.1, 5.72, 14.22], [0.0, 7.68, 14.24], [0.0, 3.8, 14.24], [4.1, 1.89, 14.26], [1.37, 3.79, 16.16], [2.74, 5.75, 16.18], [2.74, 1.88, 16.18], [1.37, 7.71, 16.2], [4.1, 1.86, 18.1], [0.0, 3.82, 18.12], [0.0, 7.7, 18.12], [4.1, 5.78, 18.14], [1.37, 7.69, 20.04], [2.74, 1.89, 20.06], [2.74, 5.77, 20.06], [1.37, 3.85, 20.08], [4.1, 5.76, 21.98], [0.0, 7.72, 22.0], [0.0, 3.84, 22.0], [4.1, 1.92, 22.02], [1.37, 3.83, 23.92], [2.74, 5.79, 23.93], [2.74, 1.91, 23.93], [1.37, 7.75, 23.95], [4.08, 1.89, 25.85], [0.01, 3.82, 25.89], [5.46, 7.75, 25.86], [4.12, 5.8, 25.89], [1.38, 0.01, 27.75], [2.86, 1.88, 27.89], [2.62, 5.79, 27.71], [1.39, 3.79, 27.85], [4.06, 5.87, 29.5], [0.18, 7.58, 29.78], [5.4, 3.96, 29.7], [4.26, 1.86, 30.0], [0.53, 3.8, 7.23], [3.62, 5.8, 7.21], [3.58, 1.84, 7.24], [0.48, 7.72, 7.25], [1.69, 2.24, 48.79], [1.69, 5.77, 48.79], [0.02, 0.13, 48.33], [2.75, 4.01, 48.04], [0.05, 5.98, 47.87], [0.05, 2.03, 47.87], [2.29, 0.13, 47.98], [5.06, 4.01, 47.68], [3.76, 1.66, 46.94], [3.76, 6.35, 46.95], [0.97, 1.69, 46.23], [0.97, 6.32, 46.23], [2.41, 4.0, 45.9], [5.02, 0.13, 45.47], [2.65, 5.95, 45.34], [2.65, 2.06, 45.34], [0.23, 4.01, 45.23], [2.85, 0.13, 44.78], [4.25, 2.53, 44.27], [4.25, 5.48, 44.27], [1.53, 2.52, 43.78], [1.53, 5.49, 43.78], [0.08, 0.13, 43.26], [2.98, 4.01, 42.82], [5.38, 5.94, 42.71], [5.38, 2.07, 42.71], [2.32, 0.13, 42.61], [5.22, 4.01, 42.17], [3.77, 1.61, 41.64], [3.77, 6.4, 41.65], [1.03, 1.61, 41.15], [1.03, 6.4, 41.15], [2.48, 4.01, 40.62], [5.05, 0.13, 40.19], [2.65, 5.94, 40.08], [2.65, 2.07, 40.08], [0.24, 4.01, 39.97], [2.81, 0.13, 39.54], [4.26, 2.52, 39.01], [4.26, 5.49, 39.01], [1.53, 2.52, 38.52], [1.53, 5.49, 38.52], [0.08, 0.13, 37.99], [2.98, 4.01, 37.55], [5.38, 5.94, 37.45], [5.38, 2.07, 37.45], [2.32, 0.13, 37.34], [5.22, 4.01, 36.9], [3.74, 1.64, 36.38], [3.76, 6.38, 36.35], [1.03, 1.63, 35.88], [1.01, 6.37, 35.85], [2.46, 4.04, 35.37], [5.04, 0.14, 35.03], [2.65, 5.93, 34.8], [2.64, 2.1, 34.82], [0.2, 4.04, 34.74], [2.88, 0.14, 34.24], [4.2, 2.57, 33.71], [4.29, 5.41, 33.58], [1.44, 2.58, 33.34], [1.57, 5.56, 33.23], [0.16, 0.1, 32.9], [2.8, 3.94, 32.21], [5.42, 6.02, 32.13], [5.41, 1.96, 32.27], [2.35, 7.74, 32.13], [0.65, 4.4, 31.17], [2.91, 1.85, 31.05], [3.46, 5.96, 31.12]], "relaxed_positions_A": [[1.41, 3.8, 8.43], [2.72, 5.78, 8.45], [2.72, 1.87, 8.47], [1.35, 7.72, 8.47], [4.11, 1.85, 10.35], [0.01, 3.82, 10.36], [5.47, 7.69, 10.38], [4.1, 5.77, 10.39], [1.37, 7.66, 12.29], [2.73, 1.87, 12.3], [2.74, 5.75, 12.31], [1.37, 3.84, 12.33], [4.1, 5.72, 14.22], [0.0, 7.68, 14.24], [0.0, 3.8, 14.24], [4.1, 1.89, 14.26], [1.37, 3.79, 16.16], [2.74, 5.75, 16.18], [2.74, 1.88, 16.18], [1.37, 7.71, 16.2], [4.1, 1.86, 18.1], [0.0, 3.82, 18.12], [0.0, 7.7, 18.12], [4.1, 5.78, 18.14], [1.37, 7.69, 20.04], [2.74, 1.89, 20.06], [2.74, 5.77, 20.06], [1.37, 3.85, 20.08], [4.1, 5.76, 21.98], [0.0, 7.72, 22.0], [0.0, 3.84, 22.0], [4.1, 1.92, 22.02], [1.37, 3.83, 23.92], [2.74, 5.79, 23.93], [2.74, 1.91, 23.93], [1.37, 7.75, 23.95], [4.11, 1.9, 25.84], [0.02, 3.84, 25.89], [5.45, 7.72, 25.85], [4.1, 5.79, 25.92], [1.35, -0.02, 27.74], [2.8, 1.88, 27.82], [2.68, 5.81, 27.83], [1.4, 3.82, 27.86], [4.15, 5.86, 29.66], [0.25, 7.67, 29.84], [5.41, 3.88, 29.73], [4.18, 1.78, 29.79], [0.53, 3.8, 7.23], [3.62, 5.8, 7.21], [3.58, 1.84, 7.24], [0.48, 7.72, 7.25], [1.73, 1.69, 49.02], [1.73, 5.21, 49.02], [0.06, -0.43, 48.56], [2.79, 3.46, 48.27], [0.08, 5.42, 48.11], [0.08, 1.48, 48.1], [2.33, -0.42, 48.21], [5.1, 3.45, 47.91], [3.8, 1.11, 47.18], [3.8, 5.8, 47.18], [1.01, 1.13, 46.46], [1.01, 5.76, 46.46], [2.45, 3.45, 46.14], [5.05, -0.43, 45.71], [2.69, 5.4, 45.57], [2.69, 1.51, 45.58], [0.26, 3.45, 45.46], [2.88, -0.43, 45.02], [4.28, 1.98, 44.51], [4.28, 4.93, 44.51], [1.56, 1.97, 44.01], [1.56, 4.94, 44.01], [0.11, -0.43, 43.49], [3.01, 3.45, 43.05], [5.42, 5.39, 42.95], [5.42, 1.51, 42.95], [2.36, -0.43, 42.84], [5.26, 3.45, 42.4], [3.81, 1.06, 41.88], [3.81, 5.84, 41.88], [1.07, 1.06, 41.38], [1.07, 5.84, 41.38], [2.52, 3.45, 40.86], [5.09, -0.43, 40.42], [2.68, 5.39, 40.31], [2.68, 1.51, 40.31], [0.28, 3.45, 40.21], [2.85, -0.43, 39.77], [4.3, 1.97, 39.24], [4.3, 4.94, 39.24], [1.56, 1.97, 38.75], [1.56, 4.94, 38.75], [0.11, -0.43, 38.22], [3.01, 3.45, 37.79], [5.42, 5.39, 37.68], [5.42, 1.51, 37.68], [2.36, -0.43, 37.57], [5.26, 3.45, 37.14], [3.78, 1.1, 36.67], [3.81, 5.81, 36.56], [1.09, 1.12, 36.11], [1.06, 5.82, 36.11], [2.52, 3.47, 35.58], [5.09, -0.36, 35.16], [2.66, 5.38, 34.99], [2.72, 1.57, 35.06], [0.26, 3.44, 34.97], [2.87, -0.47, 34.44], [4.42, 1.76, 34.17], [4.22, 4.75, 33.77], [1.69, 1.94, 33.44], [1.48, 4.94, 33.52], [0.16, -0.46, 32.95], [2.75, 3.6, 32.2], [5.37, 5.5, 32.45], [5.35, 1.64, 32.43], [2.36, 7.59, 32.23], [0.77, 4.34, 31.16], [2.98, 1.63, 30.98], [3.61, 5.77, 31.33]], "largest_force_eV_per_A": 0.066}, "notes_on_the_results": {"warnings": ["Alone, the slab of Si₃Ge has states deep in its gap, as a face that isn't fully reconstructed does. Its bare levels, the dipole and the work may therefore be far from a real surface's, and so may the line-up where the crystals hardly bond.", "The joined cell has rearranged, moving an atom of O in GdGaO₃ by 1.5 Å, and another search could end elsewhere.", "The crystals have begun to react or mix, and the values include that. These atoms have lost at least half of their shortest bonds to their own crystal, and are bonded to the other: 1 O of GdGaO₃ (from Ga to Si)."]}, "run_times": ["structure search with the learned potential PET-MAD and D3 (122 atoms): 288 s on 16 vCPUs (AMD EPYC).", "r²SCAN+rVV10 potentials and edges of a bulk crystal in our DFT code (4 atoms): 4 s on 16 vCPUs (AMD EPYC).", "HSE06 band edges of a bulk crystal in our DFT code (4 atoms): 7 s on 16 vCPUs (AMD EPYC).", "r²SCAN+rVV10 potentials and edges of a bulk crystal in our DFT code (20 atoms): 6 s on 16 vCPUs (AMD EPYC).", "HSE06 band edges of a bulk crystal in our DFT code (20 atoms): 21 s on 60 vCPUs (AMD EPYC).", "r²SCAN+rVV10 relaxation of a slab in our DFT code, 2 runs (70 to 122 atoms): 112 to 3,267 s each on 16 vCPUs (AMD EPYC).", "r²SCAN+rVV10 single point of a slab in our DFT code, 2 runs (70 to 122 atoms): 90 to 864 s each on 16 vCPUs (AMD EPYC).", "r²SCAN+rVV10 relaxation of a slab in our DFT code (52 atoms): 118 s on 16 vCPUs (AMD EPYC).", "r²SCAN+rVV10 single point of a slab in our DFT code (52 atoms): 27 s on 16 vCPUs (AMD EPYC)."]}